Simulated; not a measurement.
{"formula": "SrAl2C2", "space_group": "P-3m1", "property": "phonon spectrum", "method": {"name": "harmonic phonons by finite displacements in r²SCAN", "program": "The DFT code for the forces and phonopy 4.13 for the interpolation, with our own scripts for the force constants and sums", "known_error": "In our tests of r²SCAN on insulators without moments, the highest optical frequency at Γ, without any longitudinal shift, was typically 1.3% from the measured one (91 crystals) and the entropy at 298 K 1.2% (62), with nine in ten within about 6 and 4%, but one soft polar mode was 30% too low."}, "notes": ["The force constants are from frozen waves at 8 distinct wavevectors, on a superlattice that is at least 13 Å across.", "The LO–TO splitting is from Born charges and ε∞ found by perturbation theory with r²SCAN.", "The optical frequencies at Γ are without the shift of the longitudinal modes.", "The sums over the modes are given whether or not the crystal survives to each temperature, and leave out anharmonicity and thermal expansion.", "An instability between the calculated wavevectors could be missed, as could a weak one to a uniform strain.", "The Debye temperature is that of a Debye spectrum with the same mean frequency, and can lie far from the usual one, which rests on the sound waves.", "The dispersion's lines are in the reciprocal axes of the conventional cell, and run from Γ up to the wave that doubles the primitive cell. A point with * is interpolated, which is least sure for the lowest branches, and can make a real mode imaginary. At ζ = 0 the longitudinal modes have their shift for that direction."], "structure": {"cell": {"a": 3.519, "c": 6.584}, "sites": [["Sr", "1a", 0, 0, 0], ["Al", "2d", "1/3", "2/3", 0.3732], ["C", "2d", "1/3", "2/3", 0.6987]], "relaxed_in": "r²SCAN", "starting_structure": "a guess, made by putting other elements into another crystal's structure, and relaxing or resizing it with learned potentials"}, "values": {"has_imaginary_modes": false, "highest_frequency_cm-1": 704, "optical_frequencies_at_gamma_cm-1": [145, 145, 226, 296, 296, 406, 521, 546, 546, 556, 556, 579], "highest_longitudinal_frequency_at_gamma_cm-1": 704, "frequencies_at_zone_boundary_cm-1": {"A": [98, 98, 121, 121, 179, 218, 294, 294, 417, 540, 540, 561, 561, 580, 636], "L": [116, 118, 179, 226, 299, 324, 380, 391, 463, 476, 511, 520, 544, 608, 632], "M": [119, 123, 177, 226, 293, 335, 380, 414, 450, 473, 510, 525, 539, 600, 641]}, "dispersion_cm-1": {"(ζ, 0, 0)": {"ζ = 0": [0, 0, 0, 145, 162, 226, 296, 296, 406, 521, 546, 546, 556, 579, 704], "ζ = 1/8*": [66, 67, 104, 158, 185, 225, 310, 329, 405, 489, 542, 554, 569, 578, 700], "ζ = 1/4": [99, 112, 152, 193, 234, 262, 341, 378, 408, 469, 535, 544, 548, 604, 686], "ζ = 3/8*": [114, 123, 171, 219, 274, 317, 370, 400, 430, 482, 514, 528, 541, 603, 661], "ζ = 1/2": [119, 123, 177, 226, 293, 335, 380, 414, 450, 473, 510, 525, 539, 600, 641]}, "(ζ, ζ, 0)": {"ζ = 0": [0, 0, 0, 145, 162, 226, 296, 296, 406, 521, 546, 546, 556, 579, 704], "ζ = 1/6*": [106, 120, 157, 221, 248, 266, 366, 381, 410, 467, 526, 548, 553, 601, 676], "ζ = 1/4": [115, 136, 165, 274, 284, 304, 399, 407, 431, 477, 479, 557, 570, 587, 648], "ζ = 1/3*": [114, 155, 155, 290, 305, 305, 421, 421, 422, 465, 465, 577, 578, 578, 637], "ζ = 1/2": [119, 123, 177, 226, 293, 335, 380, 414, 450, 473, 510, 525, 539, 600, 641]}, "(0, 0, ζ)": {"ζ = 0": [0, 0, 0, 145, 145, 296, 296, 300, 406, 546, 546, 556, 556, 579, 636], "ζ = 1/8*": [32, 32, 52, 143, 143, 292, 296, 296, 408, 545, 545, 557, 557, 579, 636], "ζ = 1/4*": [61, 61, 103, 138, 138, 271, 295, 295, 413, 543, 543, 559, 559, 579, 636], "ζ = 3/8*": [85, 85, 129, 129, 150, 242, 294, 294, 416, 541, 541, 560, 560, 579, 636], "ζ = 1/2": [98, 98, 121, 121, 179, 218, 294, 294, 417, 540, 540, 561, 561, 580, 636]}}, "density_of_states": {"bin_width_cm-1": 40, "percent_of_modes": [0, 1, 8, 8, 5, 5, 6, 7, 3, 7, 9, 6, 6, 13, 5, 6, 4, 1]}, "mean_frequency_cm-1": 379, "mean_frequency_by_element_cm-1": {"Sr": 141, "Al": 363, "C": 516}, "debye_temperature_of_the_mean_frequency_K": 728, "widest_gap_cm-1": 0, "zero_point_energy_meV_per_atom": 70.6, "vibrational_free_energy_meV_per_atom": {"50 K": 70, "100 K": 69, "200 K": 62, "298 K": 48, "600 K": -30, "1000 K": -189}, "vibrational_entropy_J_per_K_mol_atoms": {"50 K": 0.8, "100 K": 3.5, "200 K": 10.5, "298 K": 17.0, "600 K": 31.8, "1000 K": 43.9}, "isochoric_heat_capacity_J_per_K_mol_atoms": {"50 K": 2.1, "100 K": 6.4, "200 K": 14.1, "298 K": 18.6, "600 K": 23.0, "1000 K": 24.2}, "isochoric_specific_heat_at_298_K_J_per_g_K": 0.561, "mean_on_site_force_constant_N_per_m": {"Sr": 115, "Al": 232, "C": 197}, "rms_displacement_along_one_axis_at_298_K_Å": {"Sr": 0.073, "Al": 0.062, "C": 0.067}, "rms_displacement_along_one_axis_at_0_K_Å": {"Sr": 0.039, "Al": 0.045, "C": 0.055}, "rms_displacement_by_axis_at_298_K_Å": {"Sr": {"c": 0.076, "perpendicular to c": 0.071}, "Al": {"c": 0.06, "perpendicular to c": 0.063}, "C": {"c": 0.07, "perpendicular to c": 0.065}}}, "ground_state": {"method": "r²SCAN", "program": "dft", "energy_above_hull_meV_per_atom": 0, "magnetic_order": "none"}, "notes_on_the_results": {"notes": ["The zone's boundary is listed only where a wave doubles the cell. The softest mode there has 99% of its kinetic energy on Sr, and moves the atoms mostly perpendicular to c. Sr moves furthest.", "The spectrum has no gap wider than 6 cm⁻¹.", "The remaining notes are on the crystal's structure and ground state.", "At its size, the gap in r²SCAN is typically 20 to 40% too narrow, by our tests, and can be under half the real one."]}, "run_times": {"this_property": ["r²SCAN single point, 7 runs (5 atoms, 864 k-points): 31 to 43 s each on 4 vCPUs (AMD EPYC), summing to 4.3 min.", "r²SCAN single point, 34 runs: from 10 s (10 atoms, 432 k-points) to 26 s (20 atoms, 216 k-points) on 16 vCPUs (AMD EPYC), summing to 9.2 min.", "r²SCAN DFPT permittivity and Born charges with their ground state (5 atoms, 243 k-points, 1,125-point k-mesh for the density and further k-points of its own for the field's response): 30 s on 4 vCPUs (AMD EPYC).", "phonopy, phonon spectrum and thermal properties from given force constants (5 atoms): 2 s on 4 vCPUs (AMD EPYC).", "phonopy, phonon density of states from given force constants (5 atoms): 2 s on 4 vCPUs (AMD EPYC).", "phonopy, phonon dispersion from given force constants (5 atoms): 2 s on 4 vCPUs (AMD EPYC).", "Together these used 2.8 vCPU-hours."]}}